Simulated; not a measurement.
{"material": "P6₄22 TaSi₂(10-10) on Pna2₁ BiInO₃(100)", "family": "metals on semiconductors and insulators", "design": {"substrate": "BiInO3", "film": "TaSi2", "fit": 1}, "method": "One abrupt interface between two stoichiometric slabs in vacuum, at 0 K, with the film strained to the substrate. Indices are on the axes of each space group's standard setting. Each crystal was relaxed beforehand in r²SCAN+rVV10 in VASP. The learned potential PET-MAD ranked its faces and endings, and with D3 chose the arrangement, and but for magnetic metals and some other magnets set the film's thinning and inner displacements and each slab's far face, which DFT holds as they are. r²SCAN+rVV10 in our DFT code (PAW, 480 eV, dipole correction) relaxed up to 6 Å on each side of the interface, and the same atoms of each slab alone, for up to three pairs of endings. The values are those of the pair with the highest work of separation less the cost of its two cuts, which is the potential's less what the bare slabs gain in DFT. Band edges are those of the unstrained bulk crystals in HSE06, plus any spin–orbit shift, lined up by the atoms' potentials in each slab's middle, and followed to the interface along any field there. The spin–orbit shifts of BiInO₃ are HSE06's own, on that build. They're how far the whole zone's edges move, against the mean potential, when the coupling is turned on.", "check_against_measurements": {"summary": "The barriers were compared with published measurements on 249 pairs, whatever face was measured and with a pair's two barriers related by its measured gap, and were 0.45 eV off for electrons and 0.53 for holes (root mean square), with the largest misses on wide gaps. Their differences between two substrates under one metal beat predicting none, though for electrons only narrowly without the gaps of over 5 eV, but those between two metals on one substrate didn't: they were 0.44 eV off against 0.38, though 70% of those measured at 0.2 eV or more had the right sign. The works were compared with those of 62 pairs, mostly from liquid drops on ceramics or glass and then raised by 28% (the median by which the solid metals' calculated surface energies exceed their liquids' measured surface tensions), and were 0.76 J/m² too high on average, most of all on nitrides, SiC and diamond, and their differences were worse than predicting none (1.04 against 0.54 J/m²). The dipole is unchecked. Where two metals' barriers were calculated to differ by 0.65 eV or more, the measured difference was typically a third of that, so a ranking of metals is the calculation's, and may not hold in real contacts. The 25 electron barriers that were calculated at 0.6 eV or less, with 1.5 eV or more for holes, were 0.5 eV too low on average. About a fifth of the library was added after this comparison: most of its magnets, ordered alloys and semimetals, every crystal of over 24 atoms, and those with Pr, Nd or a noble gas. Eleven electron barriers with those metals, seven of them Cr's, were then 0.77 eV off, or 0.43 without Cr on BN, which was 2.2 eV too low. Three more were stopped unfinished.", "properties": {"electron barrier": {"bar": "missed, with an error in a change of substrate of 0.63 eV, against a bar of 0.40 and 1.31 for predicting no change", "least_change_taken_as_resolved": "0.65 eV"}, "hole barrier": {"bar": "missed, with an error in a change of substrate of 0.80 eV, against a bar of 0.40 and 1.71 for predicting no change", "least_change_taken_as_resolved": "0.8 eV"}}, "failed": {"a barrier's change between two metals on one substrate": "an error of 0.44 eV, against a bar of 0.40 and 0.38 for predicting no change", "work of separation": "an error in a change of 1.04 J/m², against a bar of 0.45 and 0.54 for predicting no change"}}, "known_limit": "Against measurements of liquid metals on crystals with a gap, this method's works of separation did worse than predicting no change. They are those of ideal, clean faces, and can be many times the measured ones, above all on diamond, SiC and nitrides.", "warnings": ["Nothing tests how far the two crystals would react in time, or whether this interface could be grown. Other faces, endings or oxygen contents can give very different values."], "caution": "Some of these results are doubtful; see the notes after them.", "substrate": {"formula": "BiInO3", "space_group": "Pna2_1", "lattice_lengths_A": [5.972, 5.618, 8.322], "face": "(100)", "cells_in_the_ending": 1, "outer_planes_before_relaxing": "O₂, BiO at 0.9 Å, In₂O at 1.3 Å, Bi at 1.6 Å", "on_the_relaxed_bare_face": "each element's outermost atom lies at a depth of 0.0 Å for O, 0.5 Å for Bi and 1.1 Å for In", "hse06_gap_eV": 3.68, "r2scan_rvv10_gap_without_spin_orbit_coupling_eV": 3.42, "spin_orbit_coupling_included": true, "bare_ionisation_energy_eV": 6.92, "bare_electron_affinity_eV": 3.24}, "film": {"formula": "TaSi2", "space_group": "P6_422", "lattice_lengths_A": [4.767, 4.767, 6.553], "face": "(10-10)", "cells_in_the_ending": 1, "outer_planes_before_relaxing": "Ta, Si₂ at 0.7 Å, Si at 1.3 Å, Ta₂ at 2.1 Å", "on_the_relaxed_bare_face": "each element's outermost atom lies at a depth of 0.0 Å for Ta and 0.4 Å for Si", "note": "The lattice lengths are the unstrained crystal's, and the bare levels the strained film's.", "bare_work_function_eV": 3.69}, "fit": "3 cells of TaSi₂(10-10) on 2 of BiInO₃(100), with [1-21-3] along [001], in 93.5 Å² and 221 atoms; the film is strained by +3.0% and −3.1% in the plane and +0.1% along its normal", "values": {"electron_barrier_eV": 1.05, "hole_barrier_eV": 2.63, "work_of_separation_J_per_m2": 2.39, "shortest_distance_across_A": 1.69, "interface_dipole_eV": -0.6}, "standard_errors": {}, "definitions": {"electron_barrier_eV": "The substrate's conduction edge less the Fermi level.", "hole_barrier_eV": "The Fermi level less the substrate's valence edge.", "work_of_separation_J_per_m2": "The energy to part the interface into two relaxed slabs, with the film still strained.", "shortest_distance_across_A": "The shortest distance between an atom of the substrate and one of the film.", "interface_dipole_eV": "How far joining raises the film's levels against the substrate's, from where a common vacuum level puts them."}, "search": ["the learned potential PET-MAD, with D3's dispersion, relaxed 32 placings of 2 pairs of endings, and has a work of separation of 2.46 J/m² for this one", "BiInO₃ ends, before relaxing and in one cell of its face, in O₂, BiO at 0.9 Å, In₂O at 1.3 Å, Bi at 1.6 Å", "TaSi₂ ends, before relaxing and in one cell of its face, in Ta, Si₂ at 0.7 Å, Si at 1.3 Å, Ta₂ at 2.1 Å", "TaSi₂ is chiral, and the search may have laid it in either hand"], "other_endings": ["in the same DFT with TaSi₂ ending in Si₂, Si at 0.7 Å, Ta₂ at 1.4 Å, Si at 2.2 Å, which ranks 0.46 J/m² behind: electron barrier 1.06 eV, hole barrier 2.62 eV, dipole +0.20 eV and work of separation 1.84 J/m², with a bare work function of 4.49 eV for TaSi₂ and Si–O nearest across (its joined cell's furthest atom, of O, moved 2.39 Å; less sure, for a rearranged joined cell)"], "bonding": "shortest distance across 1.69 Å (Si–O, the film's atom first); contacts within 1.17 times their covalent radii and 0.7 Å of both atoms' shortest: Si–O 2.1 per nm² at 1.69–1.70 Å, Ta–O 4.3 per nm² at 1.91–2.08 Å, Si–Bi 2.1 per nm² at 2.74–2.94 Å, Si–In 2.1 per nm² at 2.75–2.89 Å, Ta–Bi 1.1 per nm² at 3.30 Å", "structure": {"cell_A": [[0.0, 8.322, 0.0], [-11.237, 0.0, 0.0], [0.0, 0.0, 46.08]], "symbols": "O O Bi O In In O Bi O O O O Bi O In In O Bi O O O O Bi O In In O Bi O O O O Bi O In In O Bi O O O O Bi O In In O Bi O O O O Bi O In In O Bi O O O O Bi O In In O Bi O O O O Bi O In In O Bi O O O O Bi O In In O Bi O O O O Bi O In In O Bi O O O O Bi O In In O Bi O O O O Bi O In In O Bi O O O O Bi O In In O Bi O O O O Bi O In In O Bi O O Si Si Si Ta Ta Si Si Si Ta Si Si Si Ta Ta Si Si Si Ta Si Si Si Ta Ta Si Si Si Ta Si Si Si Ta Ta Si Si Si Ta Si Si Si Ta Ta Si Si Si Ta Si Si Si Ta Ta Si Si Si Ta Si Si Si Ta Ta Si Si Si Ta Si Si Si Ta Ta Si Si Si Ta Si Si Si Ta Ta Si Si Si Ta", "substrate_atoms": 140, "positions_from_the_learned_potential_A": [[-1.79, 5.84, 6.64], [-1.68, 1.86, 6.71], [-2.58, 0.0, 7.17], [-4.89, 3.95, 7.34], [-0.06, 5.93, 7.76], [-5.59, 2.03, 7.83], [-0.64, 8.03, 8.02], [-2.77, 4.31, 7.83], [-3.75, 6.19, 8.6], [-3.82, 1.15, 8.72], [-1.1, 5.35, 9.52], [-0.85, 1.95, 9.79], [-0.04, 8.25, 10.33], [-3.49, 3.85, 10.32], [-2.84, 5.98, 10.64], [-2.84, 1.85, 10.6], [-2.18, 8.02, 10.92], [-5.62, 4.11, 11.05], [-4.72, 6.11, 11.64], [-4.52, 1.2, 11.88], [-1.72, 5.37, 12.41], [-1.91, 1.94, 12.65], [-2.8, 8.31, 13.28], [-4.98, 3.87, 13.36], [-0.0, 6.02, 13.63], [-5.62, 1.86, 13.64], [-0.64, 8.03, 13.91], [-2.82, 4.15, 13.99], [-3.71, 6.1, 14.62], [-3.9, 1.2, 14.86], [-1.09, 5.37, 15.39], [-0.9, 1.94, 15.64], [-0.01, 8.31, 16.27], [-3.45, 3.87, 16.34], [-2.81, 6.02, 16.62], [-2.81, 1.86, 16.62], [-2.17, 8.03, 16.9], [-5.61, 4.15, 16.97], [-4.72, 6.1, 17.6], [-4.52, 1.2, 17.85], [-1.72, 5.37, 18.38], [-1.91, 1.94, 18.63], [-2.8, 8.31, 19.26], [-4.98, 3.87, 19.33], [-0.0, 6.02, 19.61], [-5.62, 1.86, 19.61], [-0.64, 8.03, 19.88], [-2.82, 4.15, 19.96], [-3.71, 6.1, 20.59], [-3.9, 1.2, 20.84], [-1.09, 5.37, 21.36], [-0.88, 1.95, 21.64], [-0.01, 8.29, 22.21], [-3.4, 3.87, 22.31], [-2.79, 6.01, 22.57], [-2.79, 1.87, 22.56], [-2.16, 8.04, 22.91], [-5.68, 4.14, 22.86], [-4.69, 6.08, 23.52], [-4.45, 1.29, 23.82], [-1.84, 5.43, 24.48], [-1.92, 1.89, 24.76], [-3.13, 0.04, 25.12], [-5.47, 3.81, 26.39], [-0.12, 6.0, 25.52], [-6.1, 1.76, 26.22], [-0.97, 7.95, 26.28], [-3.07, 3.94, 25.68], [-4.12, 5.97, 26.56], [-3.96, 1.19, 26.87], [-7.4, 5.84, 6.64], [-7.3, 1.86, 6.71], [-8.2, 0.0, 7.17], [-10.5, 3.95, 7.34], [-5.67, 5.93, 7.76], [-11.21, 2.03, 7.83], [-6.26, 8.03, 8.02], [-8.38, 4.31, 7.83], [-9.36, 6.19, 8.6], [-9.44, 1.15, 8.72], [-6.72, 5.35, 9.52], [-6.47, 1.95, 9.79], [-5.66, 8.25, 10.33], [-9.11, 3.85, 10.32], [-8.46, 5.98, 10.64], [-8.46, 1.85, 10.6], [-7.8, 8.02, 10.92], [-0.0, 4.11, 11.05], [-10.34, 6.11, 11.64], [-10.14, 1.2, 11.88], [-7.33, 5.37, 12.41], [-7.53, 1.94, 12.65], [-8.42, 8.31, 13.28], [-10.59, 3.87, 13.36], [-5.62, 6.02, 13.63], [-11.23, 1.86, 13.64], [-6.26, 8.03, 13.91], [-8.43, 4.15, 13.99], [-9.32, 6.1, 14.62], [-9.52, 1.2, 14.86], [-6.71, 5.37, 15.39], [-6.52, 1.94, 15.64], [-5.63, 8.31, 16.27], [-9.07, 3.87, 16.34], [-8.43, 6.02, 16.62], [-8.43, 1.86, 16.62], [-7.78, 8.03, 16.9], [-11.23, 4.15, 16.97], [-10.34, 6.1, 17.6], [-10.14, 1.2, 17.85], [-7.33, 5.37, 18.38], [-7.53, 1.94, 18.63], [-8.42, 8.31, 19.26], [-10.59, 3.87, 19.33], [-5.62, 6.02, 19.61], [-11.23, 1.86, 19.61], [-6.26, 8.03, 19.88], [-8.43, 4.15, 19.96], [-9.32, 6.1, 20.59], [-9.52, 1.2, 20.84], [-6.71, 5.37, 21.36], [-6.55, 2.01, 21.63], [-5.65, 0.08, 22.26], [-9.15, 3.88, 22.3], [-8.48, 5.98, 22.58], [-8.49, 1.89, 22.61], [-7.89, 8.03, 22.81], [-11.23, 4.12, 22.96], [-10.38, 6.16, 23.6], [-10.24, 1.2, 23.84], [-7.27, 5.24, 24.16], [-7.57, 1.84, 24.57], [-8.45, 8.26, 25.03], [-10.73, 3.97, 25.27], [-5.8, 6.09, 25.35], [-11.23, 1.99, 25.63], [-6.32, 8.04, 25.57], [-8.33, 4.66, 26.79], [-9.97, 6.35, 27.03], [-9.5, 1.23, 26.58], [-10.95, 3.1, 39.44], [-2.78, 4.09, 39.44], [-1.25, 7.75, 38.91], [-1.63, 1.94, 38.25], [-0.87, 5.25, 38.25], [-3.12, 6.37, 37.58], [-2.72, 3.88, 36.83], [-11.01, 3.31, 36.84], [-4.99, 4.98, 36.18], [-1.54, 1.98, 35.56], [-0.96, 5.22, 35.56], [-3.12, 6.37, 34.9], [-10.95, 3.37, 34.17], [-2.79, 3.82, 34.17], [-4.99, 4.99, 33.42], [-0.88, 5.26, 32.76], [-1.62, 1.94, 32.76], [-3.12, 6.38, 32.12], [-10.92, 3.37, 31.45], [-2.81, 3.84, 31.47], [-1.26, 7.76, 30.87], [-1.62, 1.95, 30.04], [-0.91, 5.25, 30.05], [-3.12, 6.39, 29.24], [-2.73, 3.83, 28.62], [-10.98, 3.39, 28.7], [-4.97, 4.89, 28.07], [-7.21, 5.87, 39.44], [-10.27, 6.87, 39.44], [-8.74, 2.2, 38.91], [-9.12, 4.71, 38.25], [-8.36, 8.02, 38.25], [-10.61, 0.82, 37.58], [-10.21, 6.65, 36.83], [-7.26, 6.09, 36.84], [-1.25, 7.76, 36.18], [-9.03, 4.75, 35.56], [-8.45, 7.99, 35.56], [-10.61, 0.82, 34.9], [-7.2, 6.14, 34.17], [-10.28, 6.6, 34.17], [-1.25, 7.76, 33.42], [-8.37, 8.03, 32.78], [-9.12, 4.7, 32.77], [-10.61, 0.81, 32.14], [-7.16, 6.15, 31.5], [-10.31, 6.57, 31.49], [-8.75, 2.21, 30.88], [-9.06, 4.73, 30.09], [-8.39, 7.99, 30.1], [-10.61, 0.78, 29.42], [-10.28, 6.61, 28.68], [-7.11, 6.06, 28.85], [-1.26, 7.86, 28.18], [-3.46, 0.32, 39.44], [-6.53, 1.32, 39.44], [-5.0, 4.98, 38.91], [-5.37, 7.49, 38.25], [-4.61, 2.48, 38.25], [-6.87, 3.6, 37.58], [-6.47, 1.1, 36.83], [-3.52, 0.54, 36.84], [-8.74, 2.21, 36.18], [-5.28, 7.52, 35.56], [-4.71, 2.44, 35.56], [-6.87, 3.6, 34.9], [-3.45, 0.59, 34.17], [-6.54, 1.05, 34.17], [-8.74, 2.21, 33.43], [-4.62, 2.49, 32.78], [-5.36, 7.49, 32.77], [-6.87, 3.6, 32.15], [-3.43, 0.61, 31.46], [-6.55, 1.04, 31.5], [-4.99, 4.99, 30.85], [-5.32, 7.52, 30.07], [-4.65, 2.48, 30.11], [-6.87, 3.54, 29.37], [-6.59, 1.12, 28.81], [-3.56, 0.76, 28.48], [-8.84, 2.12, 28.14]], "relaxed_positions_A": [[-1.79, 5.84, 6.64], [-1.68, 1.86, 6.71], [-2.58, 0.0, 7.17], [-4.89, 3.95, 7.34], [-0.06, 5.93, 7.76], [-5.59, 2.03, 7.83], [-0.64, 8.03, 8.02], [-2.77, 4.31, 7.83], [-3.75, 6.19, 8.6], [-3.82, 1.15, 8.72], [-1.1, 5.35, 9.52], [-0.85, 1.95, 9.79], [-0.04, 8.25, 10.33], [-3.49, 3.85, 10.32], [-2.84, 5.98, 10.64], [-2.84, 1.85, 10.6], [-2.18, 8.02, 10.92], [-5.62, 4.11, 11.05], [-4.72, 6.11, 11.64], [-4.52, 1.2, 11.88], [-1.72, 5.37, 12.41], [-1.91, 1.94, 12.65], [-2.8, 8.31, 13.28], [-4.98, 3.87, 13.36], [-0.0, 6.02, 13.63], [-5.62, 1.86, 13.64], [-0.64, 8.03, 13.91], [-2.82, 4.15, 13.99], [-3.71, 6.1, 14.62], [-3.9, 1.2, 14.86], [-1.09, 5.37, 15.39], [-0.9, 1.94, 15.64], [-0.01, 8.31, 16.27], [-3.45, 3.87, 16.34], [-2.81, 6.02, 16.62], [-2.81, 1.86, 16.62], [-2.17, 8.03, 16.9], [-5.61, 4.15, 16.97], [-4.72, 6.1, 17.6], [-4.52, 1.2, 17.85], [-1.72, 5.37, 18.38], [-1.91, 1.94, 18.63], [-2.8, 8.31, 19.26], [-4.98, 3.87, 19.33], [-0.0, 6.02, 19.61], [-5.62, 1.86, 19.61], [-0.64, 8.03, 19.88], [-2.82, 4.15, 19.96], [-3.71, 6.1, 20.59], [-3.9, 1.2, 20.84], [-1.09, 5.37, 21.36], [-0.91, 1.96, 21.61], [-0.02, 8.35, 22.25], [-3.41, 3.88, 22.28], [-2.77, 6.0, 22.57], [-2.81, 1.88, 22.58], [-2.19, 8.05, 22.87], [-5.69, 4.16, 22.85], [-4.69, 6.06, 23.5], [-4.49, 1.31, 23.9], [-1.8, 5.46, 24.47], [-1.89, 1.85, 24.71], [-3.04, 0.02, 25.09], [-5.34, 3.74, 26.34], [-0.05, 6.0, 25.49], [-5.97, 1.7, 26.1], [-0.97, 7.88, 26.23], [-3.03, 3.98, 25.74], [-4.09, 5.93, 26.54], [-3.89, 1.06, 26.89], [-7.4, 5.84, 6.64], [-7.3, 1.86, 6.71], [-8.2, 0.0, 7.17], [-10.5, 3.95, 7.34], [-5.67, 5.93, 7.76], [-11.21, 2.03, 7.83], [-6.26, 8.03, 8.02], [-8.38, 4.31, 7.83], [-9.36, 6.19, 8.6], [-9.44, 1.15, 8.72], [-6.72, 5.35, 9.52], [-6.47, 1.95, 9.79], [-5.66, 8.25, 10.33], [-9.11, 3.85, 10.32], [-8.46, 5.98, 10.64], [-8.46, 1.85, 10.6], [-7.8, 8.02, 10.92], [-0.0, 4.11, 11.05], [-10.34, 6.11, 11.64], [-10.14, 1.2, 11.88], [-7.33, 5.37, 12.41], [-7.53, 1.94, 12.65], [-8.42, 8.31, 13.28], [-10.59, 3.87, 13.36], [-5.62, 6.02, 13.63], [-11.23, 1.86, 13.64], [-6.26, 8.03, 13.91], [-8.43, 4.15, 13.99], [-9.32, 6.1, 14.62], [-9.52, 1.2, 14.86], [-6.71, 5.37, 15.39], [-6.52, 1.94, 15.64], [-5.63, 8.31, 16.27], [-9.07, 3.87, 16.34], [-8.43, 6.02, 16.62], [-8.43, 1.86, 16.62], [-7.78, 8.03, 16.9], [-11.23, 4.15, 16.97], [-10.34, 6.1, 17.6], [-10.14, 1.2, 17.85], [-7.33, 5.37, 18.38], [-7.53, 1.94, 18.63], [-8.42, 8.31, 19.26], [-10.59, 3.87, 19.33], [-5.62, 6.02, 19.61], [-11.23, 1.86, 19.61], [-6.26, 8.03, 19.88], [-8.43, 4.15, 19.96], [-9.32, 6.1, 20.59], [-9.52, 1.2, 20.84], [-6.71, 5.37, 21.36], [-6.55, 2.01, 21.61], [-5.67, 0.1, 22.3], [-9.12, 3.89, 22.28], [-8.47, 6.0, 22.59], [-8.49, 1.9, 22.62], [-7.87, 8.04, 22.75], [-11.2, 4.1, 22.98], [-10.38, 6.17, 23.55], [-10.25, 1.27, 23.86], [-7.24, 5.23, 24.16], [-7.51, 1.81, 24.53], [-8.48, 8.26, 25.03], [-10.64, 4.01, 25.19], [-5.77, 6.08, 25.34], [-11.25, 2.1, 25.83], [-6.39, 7.99, 25.61], [-8.3, 4.54, 26.82], [-9.89, 6.47, 26.97], [-9.39, 1.22, 26.55], [-10.95, 3.05, 39.47], [-2.78, 4.04, 39.47], [-1.25, 7.7, 38.94], [-1.63, 1.89, 38.28], [-0.87, 5.2, 38.28], [-3.12, 6.32, 37.6], [-2.72, 3.83, 36.86], [-11.01, 3.26, 36.86], [-4.99, 4.94, 36.21], [-1.54, 1.93, 35.59], [-0.96, 5.17, 35.58], [-3.12, 6.32, 34.93], [-10.94, 3.32, 34.2], [-2.79, 3.78, 34.2], [-4.99, 4.94, 33.44], [-0.87, 5.2, 32.74], [-1.62, 1.9, 32.76], [-3.12, 6.32, 32.11], [-10.93, 3.32, 31.43], [-2.81, 3.79, 31.47], [-1.26, 7.7, 30.86], [-1.67, 1.88, 30.07], [-0.84, 5.22, 29.97], [-3.11, 6.31, 29.23], [-2.72, 3.83, 28.66], [-11.11, 3.16, 28.51], [-4.98, 4.83, 28.06], [-7.21, 5.82, 39.47], [-10.27, 6.82, 39.47], [-8.74, 2.16, 38.94], [-9.12, 4.67, 38.28], [-8.36, 7.98, 38.28], [-10.61, 0.77, 37.6], [-10.21, 6.6, 36.86], [-7.26, 6.04, 36.86], [-1.25, 7.71, 36.21], [-9.03, 4.7, 35.59], [-8.45, 7.94, 35.58], [-10.61, 0.78, 34.93], [-7.2, 6.1, 34.2], [-10.28, 6.55, 34.2], [-1.25, 7.7, 33.43], [-8.36, 7.97, 32.77], [-9.12, 4.67, 32.76], [-10.61, 0.77, 32.12], [-7.17, 6.08, 31.47], [-10.29, 6.53, 31.48], [-8.75, 2.18, 30.88], [-9.09, 4.64, 30.02], [-8.36, 8.0, 30.09], [-10.66, 0.76, 29.37], [-10.17, 6.65, 28.62], [-7.15, 6.04, 28.79], [-1.23, 7.76, 28.12], [-3.46, 0.28, 39.47], [-6.53, 1.27, 39.47], [-5.0, 4.93, 38.94], [-5.37, 7.44, 38.28], [-4.61, 2.43, 38.28], [-6.87, 3.55, 37.6], [-6.47, 1.05, 36.86], [-3.52, 0.49, 36.86], [-8.74, 2.16, 36.21], [-5.28, 7.48, 35.59], [-4.71, 2.4, 35.58], [-6.87, 3.55, 34.93], [-3.45, 0.55, 34.2], [-6.54, 1.0, 34.2], [-8.74, 2.16, 33.44], [-4.62, 2.44, 32.77], [-5.36, 7.45, 32.76], [-6.87, 3.55, 32.15], [-3.44, 0.54, 31.46], [-6.54, 1.02, 31.47], [-5.0, 4.94, 30.84], [-5.33, 7.44, 30.06], [-4.62, 2.46, 30.09], [-6.85, 3.5, 29.32], [-6.49, 1.08, 28.72], [-3.54, 0.62, 28.5], [-8.76, 2.03, 28.15]], "largest_force_eV_per_A": 0.053}, "notes_on_the_results": {"warnings": ["The comparison with measurements had no search of the whole zone, and took every spin–orbit shift from r²SCAN, so it doesn't test how the edges of BiInO₃ are found here."]}, "run_times": ["structure search with the learned potential PET-MAD and D3 (221 atoms): 746 s on 16 vCPUs (AMD EPYC).", "r²SCAN+rVV10 potentials and edges of a bulk crystal in our DFT code (20 atoms): 10 s on 16 vCPUs (AMD EPYC).", "HSE06 band edges of a bulk crystal in our DFT code (20 atoms): 13 s on 60 vCPUs (AMD EPYC).", "r²SCAN+rVV10 relaxation of a slab in our DFT code, 5 runs (81 to 221 atoms): 117 to 1,536 s each on 16 vCPUs (AMD EPYC, Intel Xeon).", "r²SCAN+rVV10 single point of a slab in our DFT code, 2 runs (221 atoms): 237 to 370 s each on 60 vCPUs (AMD EPYC, Intel Xeon).", "r²SCAN+rVV10 single point of a slab in our DFT code, 3 runs (81 to 140 atoms): 70 to 331 s each on 16 vCPUs (Intel Xeon).", "HSE06 band edges of BiInO₃, at listed points and over the zone, in our DFT code (20 atoms): 39 s on 16 vCPUs (Intel Xeon).", "HSE06 band edges of BiInO₃ over the zone, without and with spin–orbit coupling, each started from r²SCAN, in our DFT code (20 atoms): 426 s on 16 vCPUs (Intel Xeon)."]}